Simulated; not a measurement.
{"series": "Ordered monolayers: R = octyl; bare rutile TiO₂(110); 3.49 molecules per nm²", "what_changes": "the head", "about": "These values are gathered from the members' own records, and the series may have further members that aren't given here. A pair of members is compared in the methods that have both. The methods disagree on it if two put it in opposite orders, each by more than any stated margin, and it's otherwise too close to tell if one is within that margin. Signs are counted likewise. A percentage is null where the mean size is within the margin. Agreement between methods doesn't show that they're right.", "quantities": [{"quantity": "the energy of the equation, per molecule, in eV", "methods_and_checks": ["Plane-wave PAW DFT in VASP 6.6.1, at 0 K with no vibrations. rev-vdW-DF2 relaxed the structures, and r²SCAN+rVV10, optB88-vdW and BEEF-vdW are single points on those. These calculations missed our marks against measured monolayers, as their changes of work function are off by 69 to 87%, mostly too negative, and their energies are unchecked. A second, harder search of 55 random layers found a packing over 0.1 eV lower for 3 of them, by up to 0.3 eV (16%). It moved their changes of work function, which depend strongly on the packing, by about 0.14 eV (12%) on average, and by up to 1.6 eV."], "members": [{"member": "R–COOH → RCOO* + H*", "rev-vdW-DF2": -2.18, "r²SCAN+rVV10": -2.36, "optB88-vdW": -2.56, "BEEF-vdW": -1.7}, {"member": "R–OH → RO* + H*", "note": "Protons moved as it relaxed. In each cell the molecules have given 1 to the face, where by the equation they give 2. The values are of the relaxed structure.", "rev-vdW-DF2": -1.79, "r²SCAN+rVV10": -1.93, "optB88-vdW": -2.15, "BEEF-vdW": -1.29}, {"member": "R–PO(OH)₂ → RPO₃H* + H*", "note": "Protons moved as it relaxed. In each cell the molecules have given 1 to the face, where by the equation they give 2. The values are of the relaxed structure.", "rev-vdW-DF2": -2.93, "r²SCAN+rVV10": -3.2, "optB88-vdW": -3.35, "BEEF-vdW": -2.21}, {"member": "R–SH → RS* + H*", "note": "Protons moved as it relaxed. In each cell the molecules have given 1 to the face, where by the equation they give 2. The values are of the relaxed structure.", "rev-vdW-DF2": -1.41, "r²SCAN+rVV10": -1.54, "optB88-vdW": -1.77, "BEEF-vdW": -0.84}, {"member": "R–SO₃H → RSO₃* + H*", "rev-vdW-DF2": -2.47, "r²SCAN+rVV10": -2.71, "optB88-vdW": -2.91, "BEEF-vdW": -1.95}], "agreement": {"margin": 0.1, "all methods": {"on_each_member's_sign": {"agree": 5, "disagree": 0}, "on_each_pair's_order": {"agree": 10, "disagree": 0}}, "r²SCAN+rVV10 against rev-vdW-DF2": {"on_each_member's_sign": {"agree": 5, "disagree": 0}, "on_each_pair's_order": {"agree": 10, "disagree": 0}, "mean_difference": -0.192, "mean_absolute_difference_as_percent_of_the_mean_size": 8.9, "mean_absolute_difference_in_changes_between_members_as_percent_of_their_mean_size": 10.2}, "optB88-vdW against rev-vdW-DF2": {"on_each_member's_sign": {"agree": 5, "disagree": 0}, "on_each_pair's_order": {"agree": 10, "disagree": 0}, "mean_difference": -0.392, "mean_absolute_difference_as_percent_of_the_mean_size": 18.2, "mean_absolute_difference_in_changes_between_members_as_percent_of_their_mean_size": 5.9}, "BEEF-vdW against rev-vdW-DF2": {"on_each_member's_sign": {"agree": 5, "disagree": 0}, "on_each_pair's_order": {"agree": 10, "disagree": 0}, "mean_difference": 0.558, "mean_absolute_difference_as_percent_of_the_mean_size": 25.9, "mean_absolute_difference_in_changes_between_members_as_percent_of_their_mean_size": 14.8}}}, {"quantity": "the change of work function, in eV", "methods_and_checks": ["Plane-wave PAW DFT in VASP 6.6.1, at 0 K with no vibrations. rev-vdW-DF2 relaxed the structures, and r²SCAN+rVV10, optB88-vdW and BEEF-vdW are single points on those. These calculations missed our marks against measured monolayers, as their changes of work function are off by 69 to 87%, mostly too negative, and their energies are unchecked. A second, harder search of 55 random layers found a packing over 0.1 eV lower for 3 of them, by up to 0.3 eV (16%). It moved their changes of work function, which depend strongly on the packing, by about 0.14 eV (12%) on average, and by up to 1.6 eV."], "members": [{"member": "R–COOH → RCOO* + H*", "rev-vdW-DF2": -1.36, "r²SCAN+rVV10": -1.38, "optB88-vdW": -1.35, "BEEF-vdW": -1.26}, {"member": "R–OH → RO* + H*", "note": "Protons moved as it relaxed. In each cell the molecules have given 1 to the face, where by the equation they give 2. The values are of the relaxed structure.", "rev-vdW-DF2": -1.65, "r²SCAN+rVV10": -1.65, "optB88-vdW": -1.65, "BEEF-vdW": -1.6}, {"member": "R–PO(OH)₂ → RPO₃H* + H*", "note": "Protons moved as it relaxed. In each cell the molecules have given 1 to the face, where by the equation they give 2. The values are of the relaxed structure.", "rev-vdW-DF2": -1.47, "r²SCAN+rVV10": -1.49, "optB88-vdW": -1.47, "BEEF-vdW": -1.42}, {"member": "R–SH → RS* + H*", "note": "Protons moved as it relaxed. In each cell the molecules have given 1 to the face, where by the equation they give 2. The values are of the relaxed structure.", "rev-vdW-DF2": -1.18, "r²SCAN+rVV10": -1.16, "optB88-vdW": -1.18, "BEEF-vdW": -1.13}, {"member": "R–SO₃H → RSO₃* + H*", "rev-vdW-DF2": -0.59, "r²SCAN+rVV10": -0.56, "optB88-vdW": -0.59, "BEEF-vdW": -0.48}], "agreement": {"margin": 0.3, "all methods": {"on_each_member's_sign": {"agree": 5, "disagree": 0}, "on_each_pair's_order": {"agree": 5, "disagree": 0, "too_close_to_tell": 5}}, "r²SCAN+rVV10 against rev-vdW-DF2": {"on_each_member's_sign": {"agree": 5, "disagree": 0}, "on_each_pair's_order": {"agree": 5, "disagree": 0, "too_close_to_tell": 5}, "mean_difference": 0.002, "mean_absolute_difference_as_percent_of_the_mean_size": 1.4, "mean_absolute_difference_in_changes_between_members_as_percent_of_their_mean_size": 5.8}, "optB88-vdW against rev-vdW-DF2": {"on_each_member's_sign": {"agree": 5, "disagree": 0}, "on_each_pair's_order": {"agree": 5, "disagree": 0, "too_close_to_tell": 5}, "mean_difference": 0.002, "mean_absolute_difference_as_percent_of_the_mean_size": 0.2, "mean_absolute_difference_in_changes_between_members_as_percent_of_their_mean_size": 0.8}, "BEEF-vdW against rev-vdW-DF2": {"on_each_member's_sign": {"agree": 5, "disagree": 0}, "on_each_pair's_order": {"agree": 5, "disagree": 0, "too_close_to_tell": 5}, "mean_difference": 0.072, "mean_absolute_difference_as_percent_of_the_mean_size": 5.8, "mean_absolute_difference_in_changes_between_members_as_percent_of_their_mean_size": 7.1}}}]}